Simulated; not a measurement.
{"material": "amorphous Si₈₅Ti₉Y₆ oxide", "family": "silicate, aluminate and oxynitride glasses", "design": {"Al": 0, "Mg": 0, "Sr": 0, "La": 0, "Y": 6, "Sc": 0, "Ta": 0, "Ti": 9, "nitrogen": 0}, "nominal_atomic_percent": {"Si": 28.62, "Ti": 3.03, "Y": 2.02, "O": 66.33}, "method": "One small cell of this glass, which a learned potential quenched from the melt. r²SCAN in the DFT code relaxed the atoms without spin, in a cell whose volume the potential had set, and HSE06 was run on the result. A gap lies between a cell's highest filled and lowest empty levels at Γ, so tail and defect states count. The formation energy is from the elements' crystals and O₂ and N₂ molecules, with no correction. The quench is many orders of magnitude faster than any real melt's, and the glass has no hydrogen or pores, so a deposited film may be denser or lighter. This composition may crystallise or unmix when it is really melted.", "check_against_measurements": "None of these values has been checked against measurements.", "atoms_in_the_cell": {"O": 53, "Si": 23, "Ti": 2, "Y": 2}, "shows_crystalline_order": false, "formation_energy_ev_per_atom": -3.008, "r2scan_gap_ev": 3.616, "hse06_gap_ev": 4.981, "relaxation": {"converged": true, "steps": 8, "energy_change_ev": -0.093, "largest_force_left_ev_per_angstrom": 0.049}, "structure_from_the_learned_potential": {"cubic_cell_side_angstrom": 10.726, "positions_angstrom": {"O": [[2.682, 9.023, 7.974], [1.89, 7.794, 1.171], [2.531, 0.051, 10.026], [6.121, 9.798, 4.178], [1.536, 5.374, 7.504], [6.147, 7.175, 4.905], [0.655, 4.104, 9.591], [3.411, 0.967, 1.649], [5.45, 4.599, 2.201], [9.106, 2.186, 2.868], [9.714, 2.079, 9.901], [2.346, 6.15, 9.838], [6.659, 8.686, 0.113], [4.371, 0.473, 5.36], [3.137, 3.57, 3.285], [7.627, 3.629, 1.235], [3.637, 6.395, 6.27], [10.349, 8.466, 2.303], [0.814, 2.357, 3.886], [4.8, 9.686, 9.285], [10.198, 3.848, 1.173], [4.134, 5.962, 3.85], [10.61, 6.603, 9.116], [5.707, 4.875, 5.875], [5.495, 1.525, 3.266], [1.686, 4.775, 5.033], [0.019, 8.9, 10.411], [9.562, 1.743, 5.464], [5.867, 7.361, 8.695], [2.659, 2.417, 5.708], [7.826, 0.289, 10.168], [1.344, 7.388, 5.754], [3.456, 0.806, 7.738], [5.251, 2.55, 0.746], [10.698, 8.926, 7.738], [8.609, 8.24, 9.047], [3.101, 5.534, 1.494], [1.305, 2.086, 0.439], [8.495, 1.083, 7.725], [8.252, 9.953, 1.819], [10.016, 10.653, 3.702], [1.2, 10.364, 1.483], [1.832, 10.586, 5.86], [6.944, 1.197, 5.499], [7.287, 8.909, 6.423], [7.202, 2.739, 9.18], [7.888, 3.439, 6.504], [5.839, 0.064, 1.199], [8.366, 8.48, 4.033], [8.805, 4.747, 3.362], [5.93, 4.851, 10.241], [7.896, 6.081, 7.208], [4.277, 7.565, 0.142]], "Si": [[0.079, 3.015, 10.642], [10.208, 8.172, 9.095], [8.198, 1.855, 6.328], [2.92, 6.766, 0.478], [0.694, 8.865, 1.153], [5.366, 8.301, 9.948], [3.384, 10.268, 8.769], [2.048, 5.956, 6.1], [2.04, 3.278, 4.466], [8.924, 3.665, 2.184], [10.113, 1.539, 3.964], [9.23, 9.42, 2.983], [1.096, 5.535, 9.033], [2.122, 0.72, 0.713], [4.988, 1.307, 1.723], [8.282, 1.574, 9.281], [5.756, 0.615, 4.578], [6.091, 3.954, 0.823], [3.937, 4.863, 2.682], [3.057, 0.911, 6.157], [7.181, 10.138, 0.625], [6.97, 8.629, 4.865], [4.874, 6.11, 5.259]], "Ti": [[1.419, 8.985, 6.671], [7.437, 7.714, 7.813]], "Y": [[6.548, 4.479, 8.214], [7.792, 5.145, 5.175]]}}, "structure_relaxed_by_dft": {"cubic_cell_side_angstrom": 10.726, "positions_angstrom": {"O": [[2.664, 9.035, 8.001], [1.912, 7.835, 1.198], [2.54, 0.063, 10.044], [6.147, 9.813, 4.154], [1.634, 5.305, 7.527], [6.157, 7.181, 4.894], [0.643, 4.126, 9.605], [3.378, 0.965, 1.678], [5.433, 4.594, 2.202], [9.132, 2.136, 2.815], [9.708, 2.095, 9.883], [2.325, 6.2, 9.85], [6.671, 8.696, 0.105], [4.406, 0.451, 5.39], [3.126, 3.576, 3.276], [7.594, 3.581, 1.237], [3.698, 6.346, 6.282], [10.333, 8.474, 2.283], [0.814, 2.344, 3.892], [4.801, 9.694, 9.288], [10.164, 3.854, 1.159], [4.105, 5.981, 3.842], [10.625, 6.611, 8.996], [5.746, 4.854, 5.796], [5.476, 1.522, 3.26], [1.709, 4.755, 5.052], [0.041, 8.859, 10.397], [9.549, 1.795, 5.445], [5.861, 7.374, 8.701], [2.693, 2.399, 5.693], [7.815, 0.308, 10.171], [1.392, 7.358, 5.821], [3.46, 0.811, 7.744], [5.21, 2.545, 0.746], [10.691, 8.988, 7.73], [8.611, 8.253, 9.028], [3.083, 5.534, 1.487], [1.294, 2.105, 0.441], [8.485, 1.076, 7.719], [8.235, 9.989, 1.831], [10.006, 10.638, 3.738], [1.151, 10.389, 1.462], [1.869, 10.557, 5.861], [6.957, 1.228, 5.476], [7.301, 8.915, 6.404], [7.198, 2.744, 9.194], [7.882, 3.439, 6.562], [5.801, 0.054, 1.181], [8.37, 8.472, 4.018], [8.773, 4.672, 3.377], [5.892, 4.842, 10.262], [7.869, 6.114, 7.249], [4.283, 7.573, 0.154]], "Si": [[0.063, 3.025, 10.641], [10.214, 8.176, 9.059], [8.199, 1.865, 6.333], [2.917, 6.787, 0.494], [0.69, 8.874, 1.149], [5.369, 8.309, 9.956], [3.386, 10.286, 8.783], [2.107, 5.927, 6.124], [2.047, 3.258, 4.463], [8.905, 3.626, 2.172], [10.102, 1.535, 3.954], [9.222, 9.428, 2.973], [1.113, 5.541, 9.027], [2.1, 0.74, 0.718], [4.96, 1.299, 1.726], [8.28, 1.581, 9.272], [5.77, 0.619, 4.57], [6.068, 3.931, 0.833], [3.926, 4.874, 2.682], [3.073, 0.894, 6.158], [7.17, 10.153, 0.627], [6.975, 8.629, 4.852], [4.907, 6.098, 5.227]], "Ti": [[1.432, 8.98, 6.698], [7.421, 7.74, 7.808]], "Y": [[6.524, 4.47, 8.253], [7.847, 5.117, 5.206]]}}, "run_times": ["a learned potential's quench at 7 K/ps in LAMMPS, 4 melts to a run, 4 runs (398 to 401 atoms): 2,760 to 3,850 s each on 4 vCPUs (AMD EPYC).", "a learned potential's quench of 6 small cells in LAMMPS (80 atoms): 208 s on 4 vCPUs (AMD EPYC).", "r²SCAN relaxation, 6 runs (80 atoms): 38 to 82 s each on 16 vCPUs (Intel Xeon).", "r²SCAN single point, 6 runs (80 atoms): 7 to 19 s each on 16 vCPUs (Intel Xeon).", "HSE06 single point, 6 runs (80 atoms): 26 to 33 s each on 16 vCPUs (Intel Xeon)."]}